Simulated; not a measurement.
{"series": "Adsorption of fluorinating gases on bare Cu₂O(111)", "what_changes": "the gas", "about": "These values are gathered from the members' own records, and the series may have further members that aren't given here. A pair of members is compared in the methods that have both. The methods disagree on it if two put it in opposite orders, each by more than any stated margin, and it's otherwise too close to tell if one is within that margin. Signs are counted likewise. A percentage is null where the mean size is within the margin. Agreement between methods doesn't show that they're right.", "quantities": [{"quantity": "adsorption energy, in eV", "methods_and_checks": ["Plane-wave PAW DFT, with one adsorbate in a periodic slab's cell. A learned potential proposed the poses, r²SCAN+rVV10 relaxed the best, and the other functionals took its lowest structure, which they relaxed again on metals and left as it was elsewhere, so another form may be lower in them. Each value is for the lowest structure found in which the adsorbate stays whole, counted from the clean slab and the free adsorbate, and is negative for binding. A member that reacted in every start, or in effect in its lowest structure, is missing. Reactions weren't searched for and no barrier was calculated, so a member with no remark on a lower product may be only metastable too. Members can also differ in their cell, as each one's coverage shows, and unlike surfaces in their slab's thickness and in how fully they're ended."], "members": [{"member": "HF", "note": "0.8 per nm²; F bonded to the surface's Cu at 2.01 Å, hydrogen-bonded; counted from a metastable form of the clean slab; its class is unchecked against measurements; its own record has a doubt. ", "r²SCAN+rVV10": -0.65, "rev-vdW-DF2": -0.56, "RPBE-D3": -0.42, "HSE06-D3": -0.59, "ωB97M-V": -0.66}, {"member": "NF3", "note": "0.8 per nm²; N bonded to the surface's Cu at 1.92 Å; counted from another form of the clean slab, 0.11 eV below its first in r²SCAN+rVV10; the search also met a lower product of a reaction, at -3.66 eV in r²SCAN+rVV10; its class is unchecked against measurements", "r²SCAN+rVV10": -0.63, "rev-vdW-DF2": -0.46, "RPBE-D3": -0.32, "HSE06-D3": -0.44, "ωB97M-V": -0.56}, {"member": "SF6", "note": "0.8 per nm²; no bond to the surface; counted from another form of the clean slab, 0.11 eV below its first in r²SCAN+rVV10; the search also met a lower product of a reaction, at -2.47 eV in r²SCAN+rVV10; that product may have a partly filled band, so its energy may depend more than usual on the coverage; its class is unchecked against measurements", "r²SCAN+rVV10": -0.36, "rev-vdW-DF2": -0.19, "RPBE-D3": -0.28, "HSE06-D3": -0.33, "ωB97M-V": -0.3}], "agreement": {"margin": 0.05, "all methods": {"on_each_member's_sign": {"agree": 3, "disagree": 0}, "on_each_pair's_order": {"agree": 1, "disagree": 0, "too_close_to_tell": 2}}, "rev-vdW-DF2 against r²SCAN+rVV10": {"on_each_member's_sign": {"agree": 3, "disagree": 0}, "on_each_pair's_order": {"agree": 2, "disagree": 0, "too_close_to_tell": 1}, "mean_difference": 0.143, "mean_absolute_difference_as_percent_of_the_mean_size": 26.2, "mean_absolute_difference_in_changes_between_members_as_percent_of_their_mean_size": 27.6}, "RPBE-D3 against r²SCAN+rVV10": {"on_each_member's_sign": {"agree": 3, "disagree": 0}, "on_each_pair's_order": {"agree": 1, "disagree": 0, "too_close_to_tell": 2}, "mean_difference": 0.207, "mean_absolute_difference_as_percent_of_the_mean_size": 37.8, "mean_absolute_difference_in_changes_between_members_as_percent_of_their_mean_size": 79.3}, "HSE06-D3 against r²SCAN+rVV10": {"on_each_member's_sign": {"agree": 3, "disagree": 0}, "on_each_pair's_order": {"agree": 2, "disagree": 0, "too_close_to_tell": 1}, "mean_difference": 0.0933, "mean_absolute_difference_as_percent_of_the_mean_size": 17.1, "mean_absolute_difference_in_changes_between_members_as_percent_of_their_mean_size": 55.2}, "ωB97M-V against r²SCAN+rVV10": {"on_each_member's_sign": {"agree": 3, "disagree": 0}, "on_each_pair's_order": {"agree": 2, "disagree": 0, "too_close_to_tell": 1}, "mean_difference": 0.04, "mean_absolute_difference_as_percent_of_the_mean_size": 8.5, "mean_absolute_difference_in_changes_between_members_as_percent_of_their_mean_size": 27.6}}}]}